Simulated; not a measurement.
{"formula": "YSbAt6", "space_group": "C2", "property": "orbital make-up of the electronic states", "method": {"name": "r²SCAN+rVV10, with Löwdin's projections of the states", "program": "our DFT code", "known_error": "In our tests on 61 crystals, our DFT code and VASP agreed within 0.05 eV on a centre and 1 point on a share nine times in ten, but another choice of orbitals often changes a share by 10 to 60% of itself, and typically moves a centre by 0.1 eV, or by 0.3 for an early metal's d and 0.7 for a metal's p."}, "notes": ["Our DFT code projects the states on free atoms' orbitals, made orthogonal by Löwdin's method, and our own script averages over energy, so counts and shares are approximate.", "A shell's centre is the mean energy of the middle 80% of its filled states, over all its element's atoms, and its marks are the means around their 10% and 90% points. Its count includes its share of the bonds, so a formally empty shell has one too.", "Energies are from the valence-band top, and states are counted down to −17 eV. A shell may have gaps between its marks, so its centre is a mean and needn't be a level. Weight in a distant band can pull a mark far out, and the centre too.", "The shares of the highest filled and the lowest empty state are means over any states that are degenerate with them. Those within 0.3 eV can differ, since a flatter band nearby can outweigh that state.", "The rest of the states lies in shells that aren't named, such as most elements' outer s, or in no orbital, as between the atoms. Most metals' empty p shells aren't projected on, so their neighbours' counts and shares take in part of that weight.", "The d shell of Y is wide enough to take in part of the neighbours' states, so its weight in the filled states can be too high.", "These states are calculated without spin–orbit coupling, which would split At 6p and Sb 5p.", "The remaining notes are on the crystal's structure and ground state.", "Nearly all the compounds of At from which the hull is built are copies of like elements' compounds, so a missing competing phase is likelier than usual.", "Spin–orbit coupling, left out unless a result names it, is strong in At. In our r²SCAN tests it raised four astatides' formation energies by 0.2 eV per At atom, lowered KAtF₄'s by as much, and narrowed the astatides' gaps by up to 0.9 eV.", "The gap in r²SCAN+rVV10 is typically 20 to 30% too narrow, by our tests.", "With spin–orbit coupling a gap in r²SCAN+rVV10 is usually too narrow, so it needn't be nearer the real one than the gap without."], "structure": {"cell": {"a": 7.635, "b": 13.217, "c": 7.545, "beta": 109.52}, "sites": [["Y", "2a", 0, 0, 0], ["Sb", "2a", 0, 0.334, 0], ["At", "4c", 0.253, 0.6663, 0.7408], ["At", "4c", 0.2483, 0.3345, 0.7458], ["At", "4c", 0.2512, 0.4988, 0.2548]], "relaxed_in": "r²SCAN+rVV10", "starting_structure": "a guess, made by putting other elements into another crystal's structure, with its cell estimated from like compounds, by learned potentials and a fit to DFT's volumes"}, "values": {"filled_shells": {"Y 4d": {"electrons_per_atom": 1.8, "centre_eV": -2.18, "lower_mark_eV": null, "upper_mark_eV": -0.8}, "Sb 5s": {"electrons_per_atom": 2.0, "centre_eV": -8.32, "lower_mark_eV": -10.2, "upper_mark_eV": -1.1}, "Sb 5p": {"electrons_per_atom": 2.5, "centre_eV": -3.43, "lower_mark_eV": -8.0, "upper_mark_eV": -2.1}, "At 6p": {"electrons_per_atom": 5.2, "centre_eV": -1.64, "lower_mark_eV": -3.4, "upper_mark_eV": -0.5}}, "shares_within_0.3_eV_of_the_valence_band_top_percent": {"At 6p": 87, "Sb 5s": 9, "Y 4d": 2, "the rest": 1}, "shares_within_0.3_eV_of_the_conduction_band_bottom_percent": {"Sb 5p": 53, "At 6p": 32, "Y 4d": 8, "the rest": 7}, "shares_of_the_highest_filled_state_percent": {"At 6p": 85, "Sb 5s": 12, "Y 4d": 3, "the rest": 1}, "shares_of_the_lowest_empty_state_percent": {"Sb 5p": 56, "At 6p": 32, "Y 4d": 5, "the rest": 7}}, "ground_state": {"method": "r²SCAN+rVV10", "program": "our DFT code", "energy_above_hull_meV_per_atom": 6, "magnetic_order": "none"}, "notes_on_the_results": {"notes": ["Part of Y 4d lies far down, among the s bands, which pull its lower mark down to −9.7 eV, so that isn't given as a value."]}, "run_times": {"this_property": ["Our DFT code, r²SCAN+rVV10 single point with density of states (8 atoms, 4×4×4 k-mesh, 648-point k-mesh for the density of states): 2.0 min on 16 vCPUs (Intel Xeon)."]}}